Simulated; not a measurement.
{"formula": "Y3Ir2Sn4", "space_group": "C2/m", "property": "orbital make-up of the electronic states", "method": {"name": "r²SCAN, with Löwdin's projections of the states", "program": "our DFT code", "known_error": "In our tests on 61 crystals, our DFT code and VASP agreed within 0.05 eV on a centre and 1 point on a share nine times in ten, but another choice of orbitals often changes a share by 10 to 60% of itself, and typically moves a centre by 0.1 eV, or by 0.3 for an early metal's d and 0.7 for a metal's p."}, "notes": ["Our DFT code projects the states on free atoms' orbitals, made orthogonal by Löwdin's method, and our own script averages over energy, so counts and shares are approximate.", "A shell's centre is the mean energy of the middle 80% of its filled states, over all its element's atoms, and its marks are the means around their 10% and 90% points. Its count includes its share of the bonds, so a formally empty shell has one too.", "Energies are from the Fermi level, and states are counted down to −12 eV, or −17 for Y 4d, Sn 5s and Sn 5p. A shell may have gaps between its marks, so its centre is a mean and needn't be a level. Weight in a distant band can pull a mark far out, and the centre too.", "Densities of states are of both spins, and are converged to about 5%, except beside narrow peaks and in dips. Those at the Fermi level are averaged over about 0.1 eV, so beside a steep edge they take in its tail.", "The rest of the states lies in shells that aren't named, such as most elements' outer s, or in no orbital, as between the atoms. Most metals' empty p shells aren't projected on, so their neighbours' counts and shares take in part of that weight.", "The d shell of Y is wide enough to take in part of the neighbours' states, so its weight in the filled states and at the Fermi level can be too high.", "These states are calculated without spin–orbit coupling, which would split Ir 5d and Sn 5p."], "values": {"filled_shells": {"Y 4d": {"electrons_per_atom": 2.1, "centre_eV": -2.32, "lower_mark_eV": -6.9, "upper_mark_eV": -0.3}, "Ir 5d": {"electrons_per_atom": 8.1, "centre_eV": -2.7, "lower_mark_eV": -4.5, "upper_mark_eV": -1.0}, "Sn 5s": {"electrons_per_atom": 1.4, "centre_eV": -7.94, "lower_mark_eV": -9.6, "upper_mark_eV": -3.7}, "Sn 5p": {"electrons_per_atom": 2.8, "centre_eV": -3.04, "lower_mark_eV": -5.9, "upper_mark_eV": -0.8}}, "states_at_the_fermi_level_per_eV_per_atom": 0.41, "mean_states_per_eV_per_atom_in_ranges_from_the_fermi_level": {"−1.5 to 0 eV": 0.63, "−0.3 to 0 eV": 0.57, "0 to 0.3 eV": 0.34, "0 to 1.5 eV": 0.43}, "shares_at_the_fermi_level_percent": {"Y 4d": 46, "Sn 5p": 23, "Ir 5d": 23, "Sn 5s": 2, "the rest": 6}, "states_at_the_fermi_level_per_eV_per_atom_of_its_element": {"Y 4d": 0.57, "Ir 5d": 0.42, "Sn 5s": 0.02, "Sn 5p": 0.21}}, "structure": {"cell": {"a": 11.425, "b": 4.503, "c": 8.657, "beta": 107.72}, "sites": [["Y", "2a", 0, 0, 0], ["Y", "4i", 0.3639, 0, 0.3136], ["Ir", "4i", 0.3006, 0, 0.6205], ["Sn", "4i", 0.0812, 0, 0.3878], ["Sn", "4i", 0.3017, 0, 0.9268]], "relaxed_in": "r²SCAN", "starting_structure": "a guess, made by putting other elements into a known structure and scaling its cell"}, "ground_state": {"method": "r²SCAN", "program": "our DFT code", "energy_above_hull_meV_per_atom": 88, "magnetic_order": "none"}, "notes_on_the_results": {"notes": ["Within 1.5 eV of the Fermi level the density of states, per eV and atom and averaged over about 0.1 eV, is highest (0.75) at −1.25 eV. Within 1.5 eV of the Fermi level it is lowest (0.33) at +0.20 eV."]}, "run_times": {"this_property": ["Our DFT code, r²SCAN single point with density of states (9 atoms, 405 k-points, 2,048-point k-mesh for the density of states): 66 s on 16 vCPUs (Intel Xeon)."]}}